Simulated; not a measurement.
{"formula": "AuSiF6", "space_group": "P-1", "property": "magnetic ordering temperature, exchange couplings and magnons", "method": {"name": "r²SCAN fit to collinear orders' energies, with a classical Monte Carlo", "program": "The DFT code and UppASD 6.0.2", "known_error": "On insulators in our tests, it came within a quarter of the measured ordering temperature for 8 of 17, and was mostly too high."}, "notes": ["The couplings are from the energies of collinear orders, with the relaxed crystal held. 20 runs were made, in cells of up to 32 atoms. The k-meshes have 24 to 60 points.", "The magnons are from linear spin-wave theory without anisotropy.", "The Curie–Weiss temperature is much rougher than an ordering temperature, and can have the wrong sign where couplings compete.", "A coupling's neighbours are the number of such pairs that an atom of its first site has, on average.", "With the same couplings, quantum spins S would have mean-field and Curie–Weiss temperatures (S + 1)/S times as large as these classical ones.", "The values leave out spin–orbit coupling.", "The remaining notes are on the crystal's structure and ground state.", "With spin–orbit coupling a gap in r²SCAN is usually too narrow, so it needn't be nearer the real one than the gap without.", "r²SCAN can choose the wrong magnetic order, or give one to a crystal that really has none."], "caution": "The crystal's structure or ground state is in some doubt; see the notes after the results.", "values": {"neel_temperature_K": 1.9, "mean_field_temperature_K": 3.5, "curie_weiss_temperature_K": -1.4, "model_keeps_the_order": true, "magnon_bandwidth_meV": 2.4, "fastest_magnon_speed_km_per_s": 0.97, "slowest_magnon_speed_km_per_s": 0.24, "mean_spins_with_what_they_induce_μB": {"Au": 1.0}, "chief_couplings": [{"pair": "Au–Au", "distance_Å": 4.81, "neighbours": 2, "spins": "parallel", "J_meV": 0.13}, {"pair": "Au–Au", "distance_Å": 5.0, "neighbours": 2, "spins": "opposed", "J_meV": -0.01}, {"pair": "Au–Au", "distance_Å": 5.12, "neighbours": 2, "spins": "opposed", "J_meV": -0.35}, {"pair": "Au–Au", "distance_Å": 5.44, "neighbours": 4, "spins": "half opposed", "J_meV": -0.01}, {"pair": "Au–Au", "distance_Å": 5.82, "neighbours": 2, "spins": "parallel", "J_meV": 0.01}, {"pair": "Au–Au", "distance_Å": 7.02, "neighbours": 2, "spins": "opposed", "J_meV": 0.06}]}, "structure": {"cell": {"a": 4.813, "b": 5.432, "c": 5.123, "alpha": 66.88, "beta": 89.76, "gamma": 58.04}, "sites": [["Au", "1a", 0, 0, 0], ["Si", "1f", 0.5, 0, 0.5], ["F", "2i", 0.1296, 0.1753, 0.2501], ["F", "2i", 0.2623, 0.1602, 0.7162], ["F", "2i", 0.4837, 0.3345, 0.3256]], "relaxed_in": "r²SCAN", "starting_structure": "a guess, made by putting other elements into a known structure and scaling its cell"}, "ground_state": {"method": "r²SCAN", "program": "dft", "energy_above_hull_meV_per_atom": 54, "magnetic_order": "antiferromagnetic"}, "notes_on_the_results": {"notes": ["They are fitted to E = −Σ J e·e over pairs of unit vectors, so a positive J favours parallel spins. There are 7 couplings, out to 7.0 Å, which take in those of longer bonds. The fit misses the energies by 0.00 meV per spin, where those energies span 1.0 meV per spin.", "All of one atom's couplings add up to: Au +0.90 meV. In such a sum each counts as positive where it favours this order. In the model, parallel spins lie 0.63 meV per spin above this order, with the structure held.", "In the model this order is stable against every small turn, so no spiral, canting or other order lies lower.", "The remaining notes are on the crystal's structure and ground state.", "The crystal's relaxation moved far from the starting structure.", "Without a U, the gap in r²SCAN of a compound with moments on an open d shell can be several times too narrow."]}, "run_times": {"this_property": ["r²SCAN single point, 20 runs (spin-polarised): from 6 s (16 atoms, 60 k-points) to 11 s (32 atoms, 24 k-points) on 16 vCPUs (AMD EPYC), summing to 2.9 min.", "UppASD, classical Heisenberg Monte Carlo temperature scan with the model's ground state and spin waves (2 spins and 14 couplings per cell, supercells of some thousands of spins): 25 s on 16 vCPUs (AMD EPYC).", "Together these used 53 vCPU-minutes."]}}